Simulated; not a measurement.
{"formula": "Y2Pt4In3Si", "space_group": "P-4m2", "property": "plasma frequency and Fermi velocity", "method": {"name": "r²SCAN", "program": "The DFT code and BoltzTraP2 26.3.1", "known_error": "In our tests on 28 metals, its plasma frequencies missed the measured ones by 13% in the median and were mostly too high, most of all in the magnets Fe and FeSn, at 1.7 and 2.6 times the measured."}, "notes": ["BoltzTraP2 interpolated the bands from 654 irreducible k-points. The sums over the Fermi surface are at 300 K, without spin–orbit coupling. The plasma frequency is Drude's, unscreened. All electrons are taken to have one mean free path λ, which isn't calculated. Correlations that make electrons heavier are left out."], "values": {"plasma_frequency_eV": 3.93, "rms_fermi_velocity_1e5_m_per_s": 6.06, "resistivity_times_mean_free_path_1e-16_ohm_m2": 19.9, "lowest_plasma_frequency_eV": 2.22, "highest_plasma_frequency_eV": 4.55, "resistivity_times_mean_free_path_along_best_axis_1e-16_ohm_m2": 14.8, "resistivity_times_mean_free_path_along_worst_axis_1e-16_ohm_m2": 62.8}, "structure": {"cell": {"a": 4.216, "c": 11.528}, "sites": [["Y", "2g", 0, 0.5, 0.2723], ["Pt", "1a", 0, 0, 0], ["Pt", "1b", 0.5, 0.5, 0], ["Pt", "2g", 0, 0.5, 0.6325], ["In", "1c", 0.5, 0.5, 0.5], ["In", "2g", 0, 0.5, 0.8592], ["Si", "1d", 0, 0, 0.5]], "relaxed_in": "r²SCAN", "starting_structure": "a guess, made by putting other elements into a known structure and scaling its cell"}, "ground_state": {"method": "r²SCAN", "program": "dft", "energy_above_hull_meV_per_atom": 229, "magnetic_order": "none"}, "notes_on_the_results": {"notes": ["The plasma frequency is 4.55 eV in the ab plane and 2.22 along c, with a root mean square of 3.93. On their own k-mesh, these sums have 0.33 states per eV and atom at the Fermi level.", "The resistivity times λ is 14.8 × 10⁻¹⁶ Ω m² in the ab plane and 62.8 along c, with a harmonic mean of 19.9."]}, "run_times": {"this_property": ["r²SCAN single point with band energies (10 atoms, 256 k-points, bands at 50 k-points): 26 s on 4 vCPUs (AMD EPYC).", "r²SCAN single point with band energies, 6 runs (10 atoms, 256 k-points): from 12 s (bands at 105 k-points) to 36 s (bands at 320 k-points) on 16 vCPUs (AMD EPYC), summing to 2.5 min.", "BoltzTraP2, band interpolation and Boltzmann transport, 4 runs (10 atoms, 8 bands): from 5 s (50 irreducible k-points) to 8 s (654 irreducible k-points) on 4 vCPUs (AMD EPYC), summing to 23 s.", "Together these used 43 vCPU-minutes."]}}